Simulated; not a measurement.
{"subject": "Diffusion of O in place of N, with one N vacancy, along the Σ5 (001) twist boundary of TiN (rock salt)", "series": ["Vacancies, alone or with a guest, diffusing along the Σ5 (001) twist boundary of TiN (rock salt), in which the moving element changes", "Diffusion of O in place of N, with one N vacancy, along grain boundaries of TiN (rock salt), in which the boundary changes"], "method": "Plane-wave PAW r²SCAN, at a cutoff of 540 eV, with no spin–orbit coupling, zero-point energy, tunnelling or entropy. The periodic cell has 232 sites and one defect, 9.5 Å from its images. Its size is fixed, as are the atoms at its second boundary, 13.0 Å away. The perfect crystal's cell has 128 sites, and meshes that are about as dense. A learned potential proposed the defect's forms and the hops between them, some of several atoms at once, within about 4.5 Å of the boundary. An optimiser of ours then relaxed on r²SCAN's forces the forms that might be lowest, and the forms and saddles of the lowest routes, aiming at 0.03 eV/Å, on 4 k-points and with a Gaussian smearing of 0.25 eV. Those runs had no spin. Hops in which atoms pass from site to site in a ring round the cell were left out. Each relaxed hop was traced from end to end, in steps that move no atom by more than about 1 Å, so a short one may have no points but its ends and its top. No frequencies were calculated. Each energy is a single point on 26 k-points, with a search for lower electronic states, extrapolated from a smearing of 0.15 eV. There the program solves a few k-points and interpolates to the rest, and the search's trials take a coarser mesh. The other methods are such single points on r²SCAN's deciding structures, on 26 k-points, scaled to their own volume of TiN: PBEsol (510 eV, lengths × 0.9931) and RPBE (510 eV, lengths × 1.01). Lengths, charges and moments are r²SCAN's. A route is a chain of hops that carries O on without end, at least partly along the named direction, and its migration barrier is its highest point over that defect's lowest form. A guest and its vacancy or extra atom travel together, within about half the cell's width, so routes on which they part are left out. Of the host's atoms only N was sent from site to site, so forms and routes with antisites weren't sought, though any that turned up count. They could raise or lower the barrier. Each migration barrier counts from the lowest state in its own cell, so where the boundary binds the mover it can have a higher one than the crystal and still carry more.", "known_errors": "In random cases without a gap, a second search, twice as hard and on another potential, changed the easiest direction's value by 0.03 eV on average (2% of the mean value), and by over 0.1 eV in 4 of 32, and the other direction's by 0.02 eV on average (1% of the mean value), and by over 0.1 eV in 3 of 32. In tests, mostly of metals' grain boundaries, a new search in a cell of about twice the area changed the easiest direction's value by 0.15 eV on average (8% of the mean value), and by over 0.1 eV in 7 of 12, and the other direction's by 0.13 eV on average (6% of the mean value), and by over 0.1 eV in 3 of 11. One ordered boundary or interface at 0 K isn't a real one, which is more disordered and has many routes.", "lab_check": "Too few measurements could be compared to pass or fail our migration barriers in conducting compounds. The mean error of r²SCAN was 1.56 eV for 3 loosely measured activation energies of guests in films of TiN (205% of their size, with all of ours too high). Such measurements disagree widely, and a film may have open gaps between its grains.", "clean_boundary": {"method": "r²SCAN", "crystal": "rock salt", "sigma": 5, "disorientation_deg": 36.87, "energy_J_m2": 2.335, "excess_volume_A": 0.51, "roomiest_hole_radius_A": 2.26, "roomiest_hole_radius_in_the_bulk_A": 1.83, "repeat_in_coincidence_cells": 1, "found_by": "A search of 3,110 trials on interatomic potentials, ranked by the learned PET-MAD, varied the grains' slide, the boundary's number of atoms and its repeat, at the crystal's composition. r²SCAN relaxed the lowest candidates, and this is the lowest of those that ended soundly, or the simplest that ties with it.", "parted_faces": "That work of separation is to the faces that its cut leaves. "}, "in_the_perfect_crystal": [{"defect": "O in place of N, with one N vacancy", "searched": {"PET-MAD": {"starts": 20, "forms": 9, "paths": 31}, "r²SCAN": {"forms": 6, "paths": 2}}, "forms": [{"form": "A", "O": {"neighbours_A": {"Ti": [2.2, 2.21, 2.21, 2.21, 2.21, 2.21]}, "next_atom_beyond_those_A": 2.98, "Voronoi_volume_A3": 10.6, "from_the_nearest_N_site_A": 0.0}, "emptiest_N_site_before_it_was_emptied": {"neighbours_A": {"Ti": [2.12, 2.12, 2.12, 2.12, 2.12, 2.12]}, "next_atom_beyond_those_A": 2.99, "Voronoi_volume_A3": 9.5}, "nearest_atom_to_that_site_now_A": 2.19, "O_to_that_A": 5.18, "over_the_lowest_form_eV": {"r²SCAN": 0.0}}, {"form": "B", "O": {"neighbours_A": {"Ti": [2.2, 2.2, 2.2, 2.2, 2.21, 2.21]}, "next_atom_beyond_those_A": 2.97, "Voronoi_volume_A3": 10.6, "from_the_nearest_N_site_A": 0.0}, "emptiest_N_site_before_it_was_emptied": {"neighbours_A": {"Ti": [2.12, 2.12, 2.12, 2.12, 2.12, 2.12]}, "next_atom_beyond_those_A": 2.99, "Voronoi_volume_A3": 9.5}, "nearest_atom_to_that_site_now_A": 2.18, "O_to_that_A": 5.99, "over_the_lowest_form_eV": {"r²SCAN": 0.02}}, {"form": "C", "O": {"neighbours_A": {"Ti": [2.18, 2.18, 2.2, 2.2, 2.21, 2.21]}, "next_atom_beyond_those_A": 2.97, "Voronoi_volume_A3": 10.5, "from_the_nearest_N_site_A": 0.0}, "emptiest_N_site_before_it_was_emptied": {"neighbours_A": {"Ti": [2.12, 2.12, 2.12, 2.12, 2.12, 2.12]}, "next_atom_beyond_those_A": 2.99, "Voronoi_volume_A3": 9.5}, "nearest_atom_to_that_site_now_A": 2.18, "O_to_that_A": 2.99, "over_the_lowest_form_eV": {"r²SCAN": 0.1}}, {"form": "D", "O": {"neighbours_A": {"Ti": [1.84, 1.84, 2.06, 2.06], "N": [2.32, 2.32]}, "next_atom_beyond_those_A": 3.03, "Voronoi_volume_A3": 10.5, "from_the_nearest_N_site_A": 1.59, "Bader_charge_e": -1.33}, "emptiest_N_site_before_it_was_emptied": {"neighbours_A": {"Ti": [2.12, 2.12, 2.12, 2.12, 2.12, 2.12]}, "next_atom_beyond_those_A": 2.99, "Voronoi_volume_A3": 9.5}, "nearest_atom_to_that_site_now_A": 1.6, "O_to_that_A": 1.6, "over_the_lowest_form_eV": {"r²SCAN": 2.69}}], "main_hops": [{"hop": 1, "between_forms": ["D", "C"], "atoms_that_move_A": [["O", 1.59]], "O_at_the_top": {"neighbours_A": {"Ti": [1.84, 1.84, 2.05, 2.29], "N": [2.39, 2.39]}, "next_atom_beyond_those_A": 2.9, "Voronoi_volume_A3": 10.8, "Bader_charge_e": -1.34}, "top_over_its_two_ends_eV": {"r²SCAN": [0.06, 2.65]}, "top_over_the_lowest_form_eV": {"r²SCAN": 2.75}}, {"hop": 2, "between_forms": ["C", "C"], "atoms_that_move_A": [["N", 2.95]], "N_at_the_top": {"neighbours_A": {"Ti": [1.82, 1.85, 1.99, 2.17]}, "next_atom_beyond_those_A": 2.38, "Voronoi_volume_A3": 10.5, "Bader_charge_e": -1.62}, "top_over_its_two_ends_eV": {"r²SCAN": [3.31, 3.31]}, "top_over_the_lowest_form_eV": {"r²SCAN": 3.41}}], "lowest_route_in_any_direction": {"hops_in_a_repeat": 5, "repeat_A": 3.0, "highest_hop": 2, "migration_barrier_eV": {"r²SCAN": 3.41, "PBEsol": 3.36, "RPBE": 3.01}}}], "at_the_boundary": [{"defect": "O in place of N, with one N vacancy", "searched": {"PET-MAD": {"starts": 214, "forms": 222, "paths": 1231}, "r²SCAN": {"forms": 19, "paths": 17, "further_tops_looked_at": 5}}, "forms": [{"form": "A", "O": {"height_A": 2.19, "neighbours_A": {"Ti": [2.01, 2.26, 2.26, 2.26, 2.26]}, "next_atom_beyond_those_A": 2.89, "Voronoi_volume_A3": 13.0, "from_the_nearest_N_site_A": 0.11, "Bader_charge_e": -1.42}, "emptiest_N_site_before_it_was_emptied": {"height_A": 2.08, "neighbours_A": {"Ti": [2.06, 2.16, 2.16, 2.16, 2.16]}, "next_atom_beyond_those_A": 2.96, "Voronoi_volume_A3": 12.3}, "nearest_atom_to_that_site_now_A": 2.15, "O_to_that_A": 6.69, "over_the_lowest_form_eV": {"r²SCAN": 0.0}}, {"form": "B", "O": {"height_A": 0.15, "neighbours_A": {"Ti": [1.94, 1.98, 2.07, 2.21, 2.37]}, "next_atom_beyond_those_A": 2.69, "Voronoi_volume_A3": 11.3, "from_the_nearest_N_site_A": 0.04, "Bader_charge_e": -1.4}, "emptiest_N_site_before_it_was_emptied": {"height_A": 0.15, "neighbours_A": {"Ti": [1.93, 1.97, 2.04, 2.15, 2.28]}, "next_atom_beyond_those_A": 2.7, "Voronoi_volume_A3": 10.9}, "nearest_atom_to_that_site_now_A": 1.81, "O_to_that_A": 3.79, "over_the_lowest_form_eV": {"r²SCAN": 1.53}}, {"form": "C", "O": {"height_A": 0.35, "neighbours_A": {"Ti": [1.92, 1.98]}, "next_atom_beyond_those_A": 2.23, "Voronoi_volume_A3": 11.5, "from_the_nearest_N_site_A": 2.42, "Bader_charge_e": -1.3}, "emptiest_N_site_before_it_was_emptied": {"height_A": 0.15, "neighbours_A": {"Ti": [1.93, 1.97, 2.04, 2.15, 2.28]}, "next_atom_beyond_those_A": 2.7, "Voronoi_volume_A3": 10.9}, "nearest_atom_to_that_site_now_A": 1.8, "O_to_that_A": 2.51, "over_the_lowest_form_eV": {"r²SCAN": 2.18}}], "main_hops": [{"hop": 1, "between_forms": ["one that isn't listed", "one that isn't listed"], "atoms_that_move_A": [["O", 3.35]], "O_at_the_top": {"height_A": 0.27, "neighbours_A": {"Ti": [1.86, 1.91]}, "next_atom_beyond_those_A": 2.25, "Voronoi_volume_A3": 12.3, "Bader_charge_e": -1.3}, "top_over_the_lowest_form_eV": {"r²SCAN": 2.49}}, {"hop": 2, "between_forms": ["B", "C"], "atoms_that_move_A": [["O", 2.38]], "O_at_the_top": {"height_A": 0.02, "neighbours_A": {"Ti": [1.86, 1.91]}, "next_atom_beyond_those_A": 2.26, "Voronoi_volume_A3": 12.3, "Bader_charge_e": -1.3}, "top_over_its_two_ends_eV": {"r²SCAN": [1.05, 0.4]}, "top_over_the_lowest_form_eV": {"r²SCAN": 2.58}}], "lowest_route_along_[310]": {"hops_in_a_repeat": 23, "repeat_A": {"[310]": 6.69, "[-130]": 0.0}, "highest_hop": 2, "migration_barrier_eV": {"r²SCAN": 2.58, "PBEsol": 2.49, "RPBE": 2.48}}, "lowest_route_along_[-130]": {"hops_in_a_repeat": 23, "repeat_A": {"[310]": 0.0, "[-130]": 6.69}, "highest_hop": 2, "migration_barrier_eV": {"r²SCAN": 2.58, "PBEsol": 2.49, "RPBE": 2.48}}}], "result": {"in the perfect crystal": {"migration_barrier_eV": {"r²SCAN": 3.41, "PBEsol": 3.36, "RPBE": 3.01}}, "along [310]": {"migration_barrier_eV": {"r²SCAN": 2.58, "PBEsol": 2.49, "RPBE": 2.48}}, "along [-130]": {"migration_barrier_eV": {"r²SCAN": 2.58, "PBEsol": 2.49, "RPBE": 2.48}}, "segregation_energy_eV_negative_if_bound": {"r²SCAN": -1.83, "PBEsol": -1.75, "RPBE": -1.62}, "easiest_top_over_the_lowest_state_in_the_perfect_crystal_eV": {"r²SCAN": 0.75, "PBEsol": 0.74, "RPBE": 0.85}, "easiest_direction_less_the_perfect_crystal_eV": {"r²SCAN": -0.83, "PBEsol": -0.87, "RPBE": -0.53}, "agreement": "The methods agree on the sign. In r²SCAN, PBEsol and RPBE the migration barrier is lower along the boundary. They span 0.34 eV, or 39% of the largest.", "with_the_segregation_energy_counted": {"about": "That difference plus the segregation energy is the change in the activation energy of the flux that this defect carries, while it's dilute and in equilibrium with the perfect crystal. A strongly bound one soon fills its sites, and then gains less. Another defect may carry more.", "easiest_direction_less_the_perfect_crystal_eV": {"r²SCAN": -2.66, "PBEsol": -2.63, "RPBE": -2.15}, "agreement": "The methods agree on the sign. In r²SCAN, PBEsol and RPBE that flux has a lower activation energy along the boundary. They span 0.51 eV, or 19% of the largest."}, "log10_rates": {"about": "The common logarithm of (kT/h) exp(−E/kT), per second, with that migration barrier as E. The prefactor is assumed, and entropies and correlation are left out, so it may be off by a few powers of ten. It's for a defect that is already there.", "at_100_C": {"easiest direction": {"r²SCAN": -22.0, "PBEsol": -20.7, "RPBE": -20.6, "spread": 1.4}, "perfect crystal": {"r²SCAN": -33.2, "PBEsol": -32.5, "RPBE": -27.8, "spread": 5.4}}, "at_400_C": {"easiest direction": {"r²SCAN": -6.2, "PBEsol": -5.5, "RPBE": -5.4, "spread": 0.8}, "perfect crystal": {"r²SCAN": -12.4, "PBEsol": -12.0, "RPBE": -9.4, "spread": 3.0}}}}, "structures": {"of": "O in place of N, with one N vacancy, at the boundary, relaxed in r²SCAN", "cell_A": [[6.6917, 6.6917, 0.0], [-6.6917, 6.6917, 0.0], [0.0, 0.0, 25.5647]], "boundary_at_z_A": 12.78, "symbols": "Ti Ti Ti Ti Ti Ti Ti Ti N N N N N N N N Ti Ti Ti Ti Ti Ti Ti Ti Ti Ti Ti Ti Ti Ti Ti Ti Ti Ti Ti Ti Ti Ti Ti Ti Ti Ti Ti Ti Ti Ti Ti Ti Ti Ti Ti Ti Ti Ti Ti Ti Ti Ti Ti Ti Ti Ti Ti Ti Ti Ti Ti Ti Ti Ti Ti Ti Ti Ti Ti Ti Ti Ti Ti Ti Ti Ti Ti Ti Ti Ti Ti Ti Ti Ti Ti Ti Ti Ti Ti Ti Ti Ti Ti Ti Ti Ti Ti Ti Ti Ti Ti Ti Ti Ti Ti Ti Ti Ti Ti Ti Ti Ti Ti Ti Ti Ti Ti Ti N N N N N N N N N N N N N N N N N N N N N N N N N N N N N N N N N N N N N N N N N N N N N N N N N N N N N N N N N N N N N N N N N N N N N N N N N N N N N N N N N N N N N N N N N N N N N N N N N N N N N N N N N N O", "lowest_form_A": [[2.42, 1.08, 25.5], [5.61, 2.42, 25.5], [1.08, 4.27, 25.5], [4.27, 5.61, 25.5], [2.42, 7.77, 25.5], [5.61, 9.11, 25.5], [1.08, 10.96, 25.5], [4.27, 12.3, 25.5], [5.81, 4.45, 25.47], [4.45, 0.88, 25.47], [2.24, 5.81, 25.47], [0.88, 2.24, 25.47], [5.81, 11.14, 25.47], [4.45, 7.57, 25.47], [2.24, 12.5, 25.47], [0.88, 8.94, 25.47], [6.02, 4.71, 2.03], [1.98, 6.02, 2.02], [4.71, 0.67, 2.02], [0.67, 1.98, 2.03], [3.34, 3.35, 2.14], [1.33, 4.03, 4.13], [5.37, 2.66, 4.13], [4.03, 5.36, 4.13], [2.66, 1.33, 4.13], [0.0, 0.0, 4.2], [4.68, 0.66, 6.27], [2.01, 6.03, 6.27], [3.35, 3.35, 6.27], [6.03, 4.68, 6.27], [0.66, 2.01, 6.27], [0.0, 0.0, 8.34], [5.36, 2.66, 8.41], [1.33, 4.03, 8.41], [2.66, 1.33, 8.41], [4.03, 5.36, 8.41], [3.35, 3.35, 10.4], [0.67, 1.99, 10.52], [4.7, 0.67, 10.52], [1.99, 6.02, 10.52], [6.03, 4.71, 10.52], [4.26, 5.59, 12.6], [1.1, 4.26, 12.6], [5.59, 2.43, 12.59], [2.43, 1.1, 12.6], [5.47, 4.1, 14.82], [4.11, 1.23, 14.82], [2.59, 5.47, 14.82], [1.23, 2.59, 14.82], [0.0, 0.0, 14.95], [3.35, 3.35, 16.98], [2.04, 0.7, 16.94], [5.99, 2.04, 16.94], [0.7, 4.65, 16.94], [4.65, 5.99, 16.94], [1.33, 2.67, 19.06], [5.36, 4.02, 19.06], [0.0, 0.0, 19.06], [2.67, 5.36, 19.06], [4.02, 1.33, 19.06], [4.66, 6.0, 21.18], [0.7, 4.66, 21.18], [6.0, 2.03, 21.18], [2.03, 0.7, 21.18], [3.35, 3.35, 21.18], [0.0, 0.0, 23.16], [1.32, 2.62, 23.27], [2.62, 5.38, 23.27], [4.07, 1.32, 23.27], [5.37, 4.07, 23.28], [6.02, 11.4, 2.02], [1.98, 12.71, 2.02], [4.71, 7.37, 2.02], [0.67, 8.67, 2.02], [3.35, 10.04, 2.14], [1.33, 10.72, 4.13], [5.36, 9.35, 4.13], [4.03, 12.06, 4.13], [2.66, 8.02, 4.13], [0.0, 6.69, 4.2], [4.68, 7.35, 6.27], [2.01, 12.72, 6.27], [3.35, 10.04, 6.27], [6.03, 11.38, 6.27], [0.66, 8.7, 6.27], [0.0, 6.69, 8.33], [5.36, 9.36, 8.41], [1.33, 10.72, 8.41], [2.66, 8.02, 8.41], [4.03, 12.06, 8.41], [3.35, 10.04, 10.4], [0.67, 8.66, 10.52], [4.72, 7.36, 10.52], [1.97, 12.71, 10.52], [6.02, 11.41, 10.52], [4.24, 12.27, 12.61], [1.12, 10.93, 12.61], [5.58, 9.14, 12.61], [2.45, 7.81, 12.61], [5.48, 10.82, 14.82], [4.13, 7.9, 14.82], [2.56, 12.17, 14.82], [1.21, 9.26, 14.82], [0.0, 6.69, 14.95], [3.35, 10.04, 17.01], [2.04, 7.4, 16.93], [5.98, 8.73, 16.93], [0.71, 11.34, 16.93], [4.65, 12.68, 16.93], [1.33, 9.36, 19.03], [5.36, 10.72, 19.04], [0.0, 6.69, 19.06], [2.67, 12.05, 19.03], [4.02, 8.02, 19.04], [4.66, 12.69, 21.18], [0.7, 11.35, 21.18], [5.99, 8.72, 21.18], [2.03, 7.39, 21.18], [3.35, 10.04, 21.18], [0.0, 6.69, 23.16], [1.32, 9.32, 23.28], [2.62, 12.06, 23.28], [4.07, 8.01, 23.28], [5.37, 10.76, 23.28], [5.35, 2.67, 2.03], [4.02, 5.35, 2.03], [1.34, 4.02, 2.03], [2.67, 1.34, 2.03], [0.0, 0.0, 2.1], [3.35, 3.35, 4.15], [0.67, 2.01, 4.15], [4.68, 0.67, 4.15], [6.02, 4.68, 4.15], [2.01, 6.02, 4.15], [0.0, 0.0, 6.27], [1.34, 4.02, 6.27], [5.35, 2.67, 6.27], [2.67, 1.34, 6.27], [4.02, 5.35, 6.27], [6.02, 4.68, 8.39], [2.01, 6.02, 8.39], [0.67, 2.01, 8.39], [4.68, 0.67, 8.39], [3.35, 3.35, 8.39], [0.0, 0.0, 10.44], [1.34, 4.02, 10.51], [2.67, 1.34, 10.51], [5.35, 2.67, 10.51], [4.02, 5.35, 10.51], [0.85, 2.23, 12.63], [2.23, 5.85, 12.63], [4.46, 0.85, 12.63], [5.85, 4.46, 12.63], [2.03, 0.72, 14.81], [0.72, 4.66, 14.81], [4.66, 5.97, 14.81], [5.97, 2.03, 14.81], [0.0, 0.0, 16.93], [5.36, 4.02, 16.94], [2.67, 5.36, 16.94], [1.33, 2.67, 16.94], [4.02, 1.33, 16.94], [3.35, 3.35, 19.06], [2.01, 0.68, 19.06], [4.69, 6.02, 19.06], [6.02, 2.01, 19.06], [0.68, 4.68, 19.06], [1.33, 2.67, 21.17], [4.02, 1.33, 21.17], [5.36, 4.02, 21.17], [2.67, 5.36, 21.17], [0.0, 0.0, 21.18], [3.35, 3.35, 23.25], [4.67, 6.0, 23.3], [6.0, 2.02, 23.3], [2.02, 0.7, 23.3], [0.7, 4.67, 23.3], [5.35, 9.36, 2.03], [4.02, 12.04, 2.03], [1.34, 10.71, 2.03], [2.67, 8.04, 2.03], [0.0, 6.69, 2.1], [3.35, 10.04, 4.15], [0.67, 8.7, 4.15], [4.68, 7.36, 4.15], [6.02, 11.37, 4.15], [2.01, 12.71, 4.15], [0.0, 6.69, 6.27], [1.34, 10.71, 6.27], [5.35, 9.36, 6.27], [2.67, 8.03, 6.27], [4.02, 12.05, 6.27], [6.02, 11.37, 8.39], [2.01, 12.71, 8.39], [0.67, 8.7, 8.39], [4.68, 7.36, 8.39], [3.35, 10.04, 8.39], [0.0, 6.69, 10.44], [1.35, 10.71, 10.52], [2.68, 8.04, 10.52], [5.34, 9.37, 10.52], [4.01, 12.04, 10.52], [0.84, 8.89, 12.62], [2.2, 12.54, 12.62], [4.49, 7.53, 12.62], [5.85, 11.18, 12.62], [0.72, 11.35, 14.8], [4.66, 12.66, 14.8], [5.97, 8.72, 14.8], [2.04, 7.41, 14.8], [0.0, 6.69, 16.93], [5.36, 10.71, 16.93], [2.67, 12.05, 16.93], [1.34, 9.36, 16.93], [4.02, 8.03, 16.93], [3.35, 10.04, 19.05], [2.01, 7.37, 19.06], [4.68, 12.71, 19.06], [6.02, 8.7, 19.06], [0.68, 11.38, 19.06], [1.33, 9.36, 21.17], [4.02, 8.03, 21.17], [5.36, 10.71, 21.17], [2.67, 12.05, 21.17], [0.0, 6.69, 21.18], [3.35, 10.04, 23.23], [4.67, 12.69, 23.3], [6.0, 8.71, 23.3], [2.02, 7.39, 23.3], [0.7, 11.36, 23.3], [3.35, 3.35, 14.97]], "top_of_the_easiest_route_A": [[2.42, 1.08, 25.5], [5.61, 2.42, 25.5], [1.08, 4.27, 25.5], [4.27, 5.61, 25.5], [2.42, 7.77, 25.5], [5.61, 9.11, 25.5], [1.08, 10.96, 25.5], [4.27, 12.3, 25.5], [5.81, 4.45, 25.47], [4.45, 0.88, 25.47], [2.24, 5.81, 25.47], [0.88, 2.24, 25.47], [5.81, 11.14, 25.47], [4.45, 7.57, 25.47], [2.24, 12.5, 25.47], [0.88, 8.94, 25.47], [6.01, 4.69, 2.03], [1.98, 6.0, 2.03], [4.7, 0.66, 2.02], [0.67, 1.97, 2.02], [3.34, 3.33, 2.14], [1.32, 4.01, 4.13], [5.35, 2.63, 4.13], [4.02, 5.34, 4.14], [2.65, 1.3, 4.13], [-0.01, -0.03, 4.18], [4.66, 0.64, 6.29], [2.0, 5.98, 6.28], [3.33, 3.31, 6.27], [6.0, 4.64, 6.28], [0.66, 1.97, 6.29], [-0.03, -0.07, 8.37], [5.34, 2.63, 8.43], [1.31, 3.99, 8.42], [2.65, 1.28, 8.41], [4.01, 5.31, 8.43], [3.26, 3.25, 10.5], [0.62, 1.88, 10.38], [4.7, 0.63, 10.41], [1.97, 5.95, 10.51], [5.95, 4.64, 10.51], [4.4, 5.77, 12.71], [1.08, 4.32, 12.67], [5.73, 2.27, 12.69], [2.2, 1.06, 12.69], [5.34, 4.08, 14.8], [4.04, 1.41, 14.96], [2.68, 5.43, 14.85], [1.46, 2.77, 14.87], [0.04, 0.1, 14.87], [3.39, 3.43, 17.01], [2.02, 0.73, 16.92], [6.04, 2.08, 16.92], [0.71, 4.73, 16.92], [4.71, 6.07, 16.91], [1.35, 2.72, 19.06], [5.38, 4.07, 19.08], [0.02, 0.05, 19.07], [2.7, 5.41, 19.06], [4.04, 1.38, 19.05], [4.68, 6.04, 21.18], [0.71, 4.7, 21.18], [6.01, 2.06, 21.18], [2.04, 0.73, 21.18], [3.36, 3.38, 21.18], [0.01, 0.03, 23.15], [1.34, 2.65, 23.27], [2.63, 5.4, 23.28], [4.08, 1.34, 23.28], [5.39, 4.09, 23.27], [6.01, 11.38, 2.03], [1.98, 12.7, 2.03], [4.7, 7.35, 2.03], [0.67, 8.66, 2.03], [3.34, 10.02, 2.13], [1.31, 10.7, 4.13], [5.36, 9.32, 4.13], [4.02, 12.04, 4.13], [2.65, 7.99, 4.13], [-0.01, 6.67, 4.19], [4.66, 7.32, 6.27], [2.0, 12.67, 6.27], [3.33, 10.0, 6.27], [6.01, 11.34, 6.26], [0.66, 8.67, 6.28], [-0.01, 6.65, 8.38], [5.35, 9.3, 8.38], [1.3, 10.69, 8.4], [2.63, 7.97, 8.4], [4.03, 12.01, 8.38], [3.34, 10.0, 10.36], [0.71, 8.7, 10.49], [4.62, 7.37, 10.48], [2.05, 12.62, 10.5], [5.97, 11.28, 10.51], [4.45, 12.5, 12.68], [0.93, 11.14, 12.72], [5.75, 8.95, 12.68], [2.29, 7.69, 12.7], [5.39, 10.77, 14.76], [4.05, 8.11, 14.8], [2.7, 12.09, 14.78], [1.34, 9.4, 14.81], [0.0, 6.74, 14.91], [3.36, 10.09, 16.94], [2.04, 7.44, 16.91], [6.03, 8.77, 16.87], [0.71, 11.43, 16.89], [4.69, 12.73, 16.9], [1.35, 9.41, 19.05], [5.38, 10.75, 19.05], [0.02, 6.74, 19.07], [2.69, 12.09, 19.05], [4.04, 8.08, 19.05], [4.68, 12.73, 21.18], [0.71, 11.39, 21.18], [6.01, 8.76, 21.18], [2.04, 7.42, 21.18], [3.36, 10.07, 21.17], [0.01, 6.72, 23.15], [1.34, 9.34, 23.27], [2.63, 12.09, 23.27], [4.08, 8.04, 23.27], [5.39, 10.78, 23.27], [5.34, 2.66, 2.03], [4.01, 5.33, 2.03], [1.34, 4.01, 2.03], [2.67, 1.33, 2.03], [-0.01, -0.02, 2.09], [3.34, 3.32, 4.16], [0.66, 1.98, 4.16], [4.67, 0.65, 4.16], [6.01, 4.66, 4.16], [2.0, 5.99, 4.16], [-0.02, -0.04, 6.27], [1.32, 3.98, 6.28], [5.34, 2.64, 6.28], [2.66, 1.3, 6.27], [4.0, 5.31, 6.28], [5.99, 4.63, 8.4], [2.0, 5.97, 8.4], [0.65, 1.96, 8.37], [4.67, 0.63, 8.38], [3.32, 3.3, 8.44], [-0.04, -0.07, 10.43], [1.29, 3.96, 10.54], [2.62, 1.26, 10.57], [5.33, 2.57, 10.58], [4.0, 5.31, 10.54], [2.39, 5.72, 12.67], [5.6, 4.25, 12.69], [2.04, 0.76, 14.8], [0.72, 4.75, 14.8], [4.72, 6.08, 14.81], [5.99, 2.06, 14.8], [3.41, 3.44, 15.0], [0.02, 0.06, 16.91], [5.39, 4.08, 16.95], [2.7, 5.43, 16.95], [1.36, 2.74, 16.95], [4.04, 1.38, 16.96], [3.37, 3.4, 19.08], [2.03, 0.72, 19.05], [4.71, 6.07, 19.05], [6.04, 2.06, 19.06], [0.69, 4.73, 19.05], [1.35, 2.71, 21.17], [4.04, 1.37, 21.17], [5.38, 4.06, 21.18], [2.69, 5.4, 21.18], [0.02, 0.04, 21.17], [3.36, 3.38, 23.26], [4.68, 6.02, 23.29], [6.01, 2.05, 23.3], [2.03, 0.72, 23.3], [0.7, 4.7, 23.3], [5.34, 9.35, 2.03], [4.01, 12.02, 2.03], [1.34, 10.7, 2.03], [2.66, 8.02, 2.03], [-0.01, 6.68, 2.09], [3.34, 10.01, 4.15], [0.66, 8.68, 4.16], [4.67, 7.34, 4.15], [6.01, 11.35, 4.15], [2.0, 12.68, 4.15], [-0.01, 6.66, 6.28], [1.32, 10.68, 6.27], [5.34, 9.33, 6.26], [2.66, 7.99, 6.27], [4.01, 12.01, 6.26], [6.01, 11.32, 8.38], [2.0, 12.66, 8.38], [0.65, 8.66, 8.39], [4.65, 7.31, 8.38], [3.32, 9.99, 8.38], [0.01, 6.63, 10.46], [1.32, 10.7, 10.52], [2.63, 7.99, 10.52], [5.35, 9.29, 10.5], [4.04, 12.01, 10.5], [1.01, 9.15, 12.68], [2.48, 12.37, 12.68], [4.24, 7.82, 12.68], [5.69, 10.97, 12.65], [2.02, 7.44, 14.81], [0.7, 11.44, 14.8], [4.7, 12.77, 14.77], [6.06, 8.77, 14.76], [3.37, 10.1, 14.85], [0.02, 6.75, 16.92], [5.38, 10.76, 16.92], [2.69, 12.1, 16.92], [1.36, 9.42, 16.93], [4.04, 8.09, 16.92], [3.37, 10.09, 19.05], [2.03, 7.42, 19.05], [4.7, 12.75, 19.04], [6.04, 8.75, 19.04], [0.69, 11.42, 19.04], [1.35, 9.4, 21.17], [4.04, 8.06, 21.17], [5.37, 10.75, 21.17], [2.69, 12.09, 21.17], [0.02, 6.73, 21.17], [3.36, 10.07, 23.24], [4.68, 12.71, 23.29], [6.0, 8.74, 23.3], [2.04, 7.41, 23.3], [0.71, 11.39, 23.3], [2.36, 2.92, 12.8]]}, "run_times": ["search for forms and paths on the learned potential PET-MAD (231 atoms): 7,112 s on 16 vCPUs (Intel Xeon).", "r²SCAN relaxations of forms, paths and saddles in the DFT code, 12 runs (231 atoms): 53 to 242 s each on one H100.", "force constants on the learned potential PET-MAD, from which DFT's optimiser starts, 10 runs (231 atoms): 99 to 372 s each on 8 vCPUs (AMD EPYC, Intel Xeon).", "search for forms and paths on the learned potential PET-MAD, 10 runs (127 to 231 atoms): 2 to 2,561 s each on 8 vCPUs (AMD EPYC, Intel Xeon).", "r²SCAN single point, with a search for lower electronic states, in the DFT code, 6 runs (231 to 232 atoms): 58 to 82 s each on one H100.", "PBEsol stresses of the perfect crystal, for its lattice, in the DFT code (2 atoms): 5 s on 16 vCPUs (AMD EPYC).", "PBEsol single point, with a search for lower electronic states, in the DFT code, 3 runs (231 to 232 atoms): 37 to 39 s each on one H100.", "RPBE stresses of the perfect crystal, for its lattice, in the DFT code (2 atoms): 5 s on 16 vCPUs (AMD EPYC).", "RPBE single point, with a search for lower electronic states, in the DFT code, 3 runs (231 to 232 atoms): 36 to 40 s each on one H100.", "r²SCAN relaxations of forms, paths and saddles in the DFT code, 5 runs (127 atoms): 209 to 949 s each on 8 vCPUs (AMD EPYC).", "r²SCAN single point, with a search for lower electronic states, in the DFT code, 6 runs (127 atoms): 27 to 42 s each on one H200.", "PBEsol single point, with a search for lower electronic states, in the DFT code, 3 runs (127 atoms): 20 to 25 s each on one H200.", "RPBE single point, with a search for lower electronic states, in the DFT code, 3 runs (127 atoms): 20 to 25 s each on one H200.", "r²SCAN single point, with a search for lower electronic states, in the DFT code (128 atoms): 276 s on 16 vCPUs (AMD EPYC).", "PBEsol single point, with a search for lower electronic states, in the DFT code (128 atoms): 163 s on 16 vCPUs (AMD EPYC).", "RPBE single point, with a search for lower electronic states, in the DFT code (128 atoms): 169 s on 16 vCPUs (AMD EPYC)."]}